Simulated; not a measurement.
{"material": "amorphous As₅₂Se₄₈", "family": "chalcogenide glasses", "design": {"Ge": 0, "As": 52, "Sb": 0, "Si": 0, "Ga": 0, "chalcogens": {"Se": 100}}, "nominal_atomic_percent": {"As": 52, "Se": 48.0}, "method": "One small cell of this glass, which a learned potential quenched from the melt. r²SCAN-D3 in the DFT code relaxed the atoms without spin, in a cell whose volume the potential had set, and HSE06 was run on the result. A gap lies between a cell's highest filled and lowest empty levels at Γ. The gap without tail states leaves about four orbitals per hundred atoms out of each band. The formation energy is from the elements' crystals, with no correction. The quench is many orders of magnitude faster than any real melt's, and the glass has no hydrogen or pores, so a deposited film may be denser or lighter. This composition may crystallise or unmix when it is really melted. In tests r²SCAN-D3 lowered the potential's resting cells by 20 to 75 meV/atom, so the potential's structures are approximate.", "check_against_measurements": "None of these values has been checked against measurements.", "atoms_in_the_cell": {"As": 42, "Se": 39}, "shows_crystalline_order": false, "formation_energy_ev_per_atom": -0.0, "r2scan_gap_ev": 1.212, "r2scan_gap_without_tail_states_ev": 1.566, "hse06_gap_ev": 1.66, "hse06_gap_without_tail_states_ev": 2.027, "relaxation": {"converged": true, "steps": 13, "energy_change_ev": -2.399, "largest_force_left_ev_per_angstrom": 0.052}, "structure_from_the_learned_potential": {"cubic_cell_side_angstrom": 13.418, "positions_angstrom": {"As": [[10.405, 0.767, 6.465], [9.796, 11.45, 9.015], [8.352, 10.997, 5.29], [8.141, 9.551, 8.764], [1.894, 7.346, 6.441], [1.81, 3.092, 4.357], [8.241, 12.411, 2.119], [5.38, 3.067, 13.276], [11.913, 4.737, 0.023], [5.095, 4.792, 1.766], [8.187, 7.24, 0.6], [6.513, 0.816, 9.481], [4.776, 1.282, 2.939], [11.503, 10.838, 10.83], [8.014, 11.594, 11.895], [10.803, 6.127, 2.987], [2.553, 8.334, 4.197], [0.286, 11.285, 9.724], [0.188, 7.792, 9.529], [4.45, 9.373, 7.502], [13.0, 4.34, 9.468], [10.051, 11.396, 3.521], [1.094, 10.44, 6.56], [6.996, 9.485, 10.988], [12.858, 2.305, 4.308], [3.067, 6.952, 13.158], [1.293, 1.506, 9.454], [13.271, 5.98, 5.83], [0.681, 11.765, 0.907], [9.852, 3.692, 1.068], [3.513, 10.428, 13.019], [3.858, 0.978, 9.061], [6.506, 11.65, 3.725], [8.961, 4.129, 7.574], [1.895, 10.786, 4.218], [4.187, 6.456, 9.706], [3.115, 2.857, 10.494], [6.495, 4.261, 8.115], [9.766, 7.634, 6.268], [13.022, 12.217, 7.495], [2.176, 3.582, 6.787], [11.442, 1.858, 11.633]], "Se": [[3.305, 1.938, 12.729], [2.779, 5.26, 1.473], [7.453, 10.69, 0.668], [0.732, 5.908, 10.919], [3.052, 12.082, 1.311], [3.129, 11.39, 7.35], [4.275, 8.617, 1.022], [1.161, 9.893, 12.854], [6.109, 0.339, 4.737], [10.475, 7.726, 1.236], [12.903, 5.334, 2.165], [3.634, 8.779, 9.909], [0.886, 13.212, 11.081], [8.187, 4.912, 13.265], [10.872, 3.974, 10.536], [8.817, 5.52, 5.624], [6.449, 6.571, 8.811], [4.963, 3.524, 3.828], [10.555, 0.275, 4.077], [3.479, 5.538, 6.22], [6.099, 13.03, 11.518], [12.179, 6.257, 8.039], [11.578, 8.456, 10.603], [8.421, 2.137, 6.352], [4.735, 8.917, 4.785], [8.248, 8.676, 4.703], [6.519, 1.518, 1.308], [13.336, 10.547, 2.886], [1.281, 0.764, 4.448], [6.862, 3.093, 10.226], [12.122, 2.499, 6.584], [4.982, 6.054, 11.975], [8.667, 7.999, 11.768], [11.878, 7.727, 4.752], [11.152, 10.705, 7.182], [4.09, 2.086, 6.94], [13.11, 2.682, 13.163], [9.54, 1.73, 13.107], [6.336, 10.893, 7.89]]}}, "structure_relaxed_by_dft": {"cubic_cell_side_angstrom": 13.418, "positions_angstrom": {"As": [[10.231, 0.933, 6.246], [9.942, 11.313, 8.979], [8.466, 11.119, 5.036], [8.223, 9.447, 8.709], [1.841, 7.256, 6.642], [1.758, 2.881, 4.311], [8.188, 12.514, 1.934], [5.415, 2.954, 13.268], [11.934, 4.825, 0.351], [5.135, 4.7, 1.722], [8.321, 7.626, 0.536], [6.526, 0.862, 9.258], [4.68, 1.359, 3.106], [11.566, 10.651, 10.804], [8.011, 11.746, 11.703], [10.886, 6.797, 2.884], [2.573, 8.197, 4.381], [0.292, 11.357, 9.742], [0.332, 7.525, 9.381], [4.619, 9.145, 7.441], [13.011, 3.731, 9.501], [10.147, 11.642, 3.288], [1.119, 10.276, 6.709], [7.007, 9.619, 10.853], [12.766, 2.389, 4.034], [2.966, 6.823, 13.279], [1.137, 1.735, 9.443], [13.086, 6.225, 5.898], [0.926, 11.824, 1.095], [9.79, 4.096, 1.492], [3.635, 10.351, 13.079], [4.043, 0.739, 9.009], [6.521, 11.58, 3.532], [8.909, 4.323, 7.492], [1.977, 10.633, 4.419], [3.987, 6.238, 9.832], [3.285, 2.727, 10.297], [6.443, 4.406, 7.949], [9.675, 7.775, 6.147], [13.06, 12.186, 7.437], [2.032, 3.361, 6.75], [11.592, 1.521, 12.615]], "Se": [[3.271, 2.034, 12.597], [2.789, 5.175, 1.613], [7.303, 10.875, 0.399], [0.782, 5.487, 10.723], [3.287, 12.018, 1.428], [3.251, 11.162, 7.369], [4.163, 8.5, 1.134], [1.244, 10.051, 12.879], [5.983, 0.153, 4.764], [10.632, 8.297, 1.054], [12.987, 5.795, 2.334], [3.135, 8.406, 10.17], [0.564, 0.018, 11.021], [8.523, 5.307, 13.244], [11.115, 3.035, 10.769], [8.964, 5.624, 5.412], [6.313, 6.593, 8.955], [5.422, 3.561, 3.799], [10.063, 0.603, 3.845], [3.222, 5.349, 6.001], [6.114, 13.241, 11.4], [11.938, 6.452, 7.937], [12.056, 8.296, 10.965], [8.264, 2.394, 6.222], [4.844, 8.502, 5.041], [8.186, 8.77, 4.547], [6.203, 1.196, 1.27], [0.078, 10.473, 2.973], [0.964, 0.624, 4.152], [6.862, 3.164, 10.007], [11.988, 2.608, 6.323], [4.834, 5.855, 12.084], [8.724, 8.144, 11.643], [11.829, 8.134, 4.746], [11.229, 10.661, 7.062], [3.977, 1.94, 6.874], [13.158, 2.756, 0.504], [9.523, 2.01, 0.336], [6.491, 10.747, 7.585]]}}, "run_times": ["a learned potential's quench at 0.5 K/ps in LAMMPS, 4 melts to a run, 4 runs (400 atoms): 7,286 to 7,372 s each on 4 vCPUs (Intel Xeon).", "a learned potential's quench of 6 small cells in LAMMPS (81 atoms): 247 s on 4 vCPUs (Intel Xeon).", "r²SCAN-D3 relaxation, 6 runs (80 to 81 atoms): 125 to 419 s each on 16 vCPUs (AMD EPYC).", "r²SCAN-D3 single point, 6 runs (80 to 81 atoms): 9 to 20 s each on 16 vCPUs (AMD EPYC, Intel Xeon).", "HSE06 single point, 6 runs (80 to 81 atoms): 29 to 55 s each on 16 vCPUs (AMD EPYC, Intel Xeon)."]}